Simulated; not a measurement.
{"reaction": "SiCl3(CH2CH2CH3) + SiF(OSiH3)3 → SiFCl2(CH2CH2CH3) + SiCl(OSiH3)3", "site": "SiF(OSiH3)3 stands for a fluoride. The surface is silica.", "what": "Exchange. It breaks Si–Cl and Si–F, and makes Si–F and Si–Cl.", "about": "In area-selective deposition, unwanted growth often starts at a few sites or flaws of the surface that should stay bare. This is one first reaction at such a site, of a precursor, a fragment of one, an inhibitor, a co-reactant or a by-product. The second reactant is a small molecule that stands for one site of a surface, and its other groups only cap the bonds that would go on into the solid. It's free in the gas, so it lacks the solid's stiffness, crowding and neighbouring sites, and a cap that bends round and binds can set a value or a trend. Each molecule is taken as a monomer, though some dimerise, as many of Al's do. The entropies and rates are those of two free molecules, so they don't give a chance of sticking to a surface. The reaction was listed by rule, so the same pair may react faster in another way, and its molecules may never have been made. A complex may be held by a cap, and needn't be the lowest. Formulas show which atoms were joined at the start, and no multiple bonds.", "method": {"program": "PySCF 2.15.1, in Gaussian basis sets with density fitting. Elements beyond Kr have scalar-relativistic core potentials, and lighter ones no relativity.", "search": "The learned potential OrbMol-v2 searched each molecule's shapes, conformers and spins. It sought the path from random guesses with the bonds half made, and by drawing the free molecules together, and followed each saddle down on both sides. Isomers of one complex are taken to interconvert freely.", "structures": "The lowest few forms of each molecule and the lowest path's saddles were relaxed in ωB97X-D3(BJ), in def2-TZVP with def2-SVP on C and H. So were that path's intermediates, and the reactants' complex and the deepest one where the potential binds them by over 34 kJ/mol, in one whole spin. That functional also gave the harmonic vibrations (by finite differences), the dipoles, the Mayer bond orders and the Hirshfeld charges, whose free atoms are spherical, spin-restricted Hartree–Fock ones.", "energies": "Single points on those structures in def2-TZVPD, with no counterpoise correction. ωB97M-V is the main method, and each molecule has the spin that is lowest in it. Open shells are unrestricted, and so is a singlet saddle, pair's complex or molecule with a partly filled d shell, where ωB97X-D3(BJ) finds that lower. Those states were tested for stability only in that functional, from which the others start. The d⁰ molecules of Cr, Ru and Os were tested too, unless a doubt says otherwise, but are taken as open shells only where all four functionals prefer that by 8 kJ/mol or more, since exact exchange favours it. Other singlet molecules are restricted and untested. r²SCAN has no exact exchange, and usually puts barriers too low. Spin–orbit coupling is left out, but for the levels of free O, OH and halogen atoms, which are from separate first-order PBE0 runs in our DFT code.", "CCSD(T)": "On restricted Hartree–Fock orbitals with a frozen core, in def2-TZVPP, plus MP2's change on going to def2-QZVPP. It isn't extrapolated to a complete basis. Transition metals' outer s and p shells, and the d shells of Ga to Br and In to I, are correlated in these valence bases with no counterpoise correction, which overbinds their saddles and complexes (by up to 26 kJ/mol, or 39%, in a few tests in MP2).", "thermal_terms": "Ideal gases at 1 bar, of rigid rotors with unscaled harmonic vibrations, each in one conformer. The entropy of modes under about 100 cm⁻¹ is damped by Grimme's formula. All the methods share these terms.", "rates": "Transition-state theory from the free reactants over each saddle, with Eckart's tunnelling. That is in series with their meeting, as hard spheres 5 Å across, and with the products' parting, by detailed balance with such a meeting (or for a single product, with its falling apart at kT/h). They're forward rates, in the limit of high pressure, with any complex in a steady state. An error of 10 kJ/mol changes one eightfold at 300 °C. The shared entropies' error can be tenfold too, and isn't in the spread."}, "known_errors": ["Against measurements on small molecules, ωB97M-V missed three of our five marks. Its reaction enthalpies are off by 7 kJ/mol on average (8%) in 27 cases with no transition metal, which passed, and by 20 (24%) in 14 with one, which missed. Its 16 rates of abstraction are off threefold on average, which passed. Its 12 other rates are off twentyfold, and their changes between like cases by 106%, which missed. The worst are its only two of transition metals: Ti(NMe2)4 with NH3 is ten million times too slow, for no known reason, and Fe(CO)4 with H2, which changes spin, 20,000 times too fast. Its 20 activation energies are off by 7 kJ/mol (42%), which missed. In that order CCSD(T), which lacks that Ti case, is off by 6%, 16%, elevenfold, eightfold and 21%. Four more cases have no calculated rate. Nearly all the rates are of silanes and germanes, and none is of Mo, W, Ru, Rh or Ir, nor of an exchange between centres, a silylation, an addition to an oxo or a transfer of O.", "In 47 random cases with a rate, most of them small, a separate search from other random starts gave one over ten times higher in 1 (2%), by 300,000 times, and over ten times lower in 2.", "DFT refines only the potential's lowest saddle for a stage, unless that fails. ", "No site's model was checked against a measurement on a surface. So a small difference between two sites may be chance."], "molecules": {"SiCl3(CH2CH2CH3)": {"spin": "singlet", "reacting_bonds": ["Si–Cl 2.04 Å, order 1.20"], "charges_e": ["Si +0.36"], "dipole_D": 2.25, "symmetry_number": 1}, "SiF(OSiH3)3": {"spin": "singlet", "reacting_bonds": ["Si–F 1.58 Å, order 1.22"], "charges_e": ["Si +0.63"], "dipole_D": 2.32, "symmetry_number": 3}, "SiFCl2(CH2CH2CH3)": {"spin": "singlet", "reacting_bonds": ["Si–F 1.59 Å, order 1.15"], "charges_e": ["Si +0.43"], "dipole_D": 2.38, "symmetry_number": 1}, "SiCl(OSiH3)3": {"spin": "singlet", "reacting_bonds": ["Si–Cl 2.06 Å, order 1.12"], "charges_e": ["Si +0.57"], "dipole_D": 0.12, "symmetry_number": 3}}, "reaction_enthalpy_at_298_K_kJ_mol": {"ωB97M-V": 2.6, "PW6B95-D3(BJ)": 5.1, "PBE0-D3(BJ)": 4.5, "r²SCAN-D4": 1.5, "CCSD(T)": 3.6, "range": "3.6 kJ/mol, of values near zero", "signs": "too near zero to tell"}, "of_which_zero_point_kJ_mol": -1.1, "reaction_entropy_at_298_K_J_mol_K": 15.9, "ωB97M-V_reaction_free_energy_at_1_bar_kJ_mol": {"100 °C": -3.0, "200 °C": -4.0, "300 °C": -4.8, "400 °C": -5.6}, "paths": [{"whole_spin": "singlet", "tries": 224, "path": "The lowest found. A lower one may exist.", "stages": [{"saddle_between": "the reactants' complex and the products' complex, by descents on the potential, whose saddle is like this one", "imaginary_mode_cm-1": "132i", "enthalpy_over_the_free_reactants_at_298_K_kJ_mol": {"ωB97M-V": 154.0, "PW6B95-D3(BJ)": 152.7, "PBE0-D3(BJ)": 161.4, "r²SCAN-D4": 161.4, "range": "8.7 kJ/mol, 6% of their mean size", "signs": "agree"}, "of_which_zero_point_kJ_mol": 4.2, "entropy_at_298_K_J_mol_K": -216.2, "parting": ["Si–Cl 2.62 Å, order 0.38", "Si–F 1.84 Å, order 0.54"], "forming": ["Si–F 1.73 Å, order 0.71", "Si–Cl 2.50 Å, order 0.49"], "charge_on_the_first_reactants_atoms_e": 0.02, "structure_Å": "C 0.00 0.00 0.00; H -0.51 -0.88 -0.43; H 0.87 -0.36 0.57; H 0.38 0.61 -0.84; C -0.94 0.82 0.88; H -0.39 1.67 1.31; H -1.28 0.20 1.74; C -2.17 1.33 0.11; H -2.76 0.49 -0.27; H -1.86 1.96 -0.74; Si -3.30 2.29 1.22; Cl -1.69 4.29 0.73; Cl -4.78 3.48 0.52; Cl -4.35 0.80 2.21; F -2.65 2.87 2.72; Si -1.67 4.34 3.23; O -2.47 5.72 3.11; Si -2.81 6.94 2.04; H -3.29 8.07 2.87; H -1.58 7.35 1.32; H -3.87 6.53 1.10; O -1.95 3.89 4.77; Si -3.16 4.23 5.82; H -3.09 3.26 6.93; H -4.48 4.11 5.14; H -3.01 5.61 6.35; O -0.08 4.18 3.12; Si 1.17 4.49 2.08; H 0.98 5.78 1.38; H 1.33 3.38 1.11; H 2.39 4.56 2.93"}]}], "rates": {"°C": [100, 200, 300, 400], "log10_rate_constant_cm3_per_molecule_and_s": {"ωB97M-V": [-39.3, -34.5, -31.4, -29.1], "PW6B95-D3(BJ)": [-39.1, -34.4, -31.2, -29.0], "PBE0-D3(BJ)": [-40.3, -35.3, -32.0, -29.7], "r²SCAN-D4": [-40.3, -35.3, -32.0, -29.7], "range": [1.2, 0.9, 0.8, 0.7]}, "ωB97M-V_log10_chance_per_collision": [-29.6, -24.9, -21.8, -19.6], "ωB97M-V_limited_at_300_°C_by": "a saddle", "ωB97M-V_tunnelling_factor_at_the_highest_saddle": [1.0, 1.0, 1.0, 1.0]}, "run_times": ["search over shapes, conformers and spins, with the learned potential OrbMol-v2, 4 runs (14 to 17 atoms): 25 to 50 s each on 4 vCPUs (AMD EPYC, Intel Xeon).", "ωB97X-D3(BJ) relaxations and vibrations, and single points in four functionals, in PySCF, 2 runs (14 atoms): 410 to 528 s each on 8 vCPUs (AMD EPYC).", "ωB97X-D3(BJ) relaxations and vibrations, and single points in four functionals, in PySCF, 2 runs (17 atoms): 846 to 857 s each on 16 vCPUs (AMD EPYC).", "search for a reaction's path, with the learned potential OrbMol-v2, 2 runs (31 atoms): 1,768 to 1,922 s each on 16 vCPUs (AMD EPYC).", "ωB97X-D3(BJ) saddle search and vibrations, and single points in four functionals, in PySCF (31 atoms): 5,426 s on 32 vCPUs (AMD EPYC).", "CCSD(T) in a triple-zeta basis, and MP2 in that and a quadruple-zeta one, in PySCF, 2 runs (14 atoms): 1,480 to 1,675 s each on 16 vCPUs (AMD EPYC, Intel Xeon).", "CCSD(T) in a triple-zeta basis, and MP2 in that and a quadruple-zeta one, in PySCF, 2 runs (17 atoms): 2,468 to 2,596 s each on 32 vCPUs (AMD EPYC)."]}